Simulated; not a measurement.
{"reaction": "Ni(CH2CHCH2)Cp + CH3C(O)OH → Ni(CH3C(O)O)Cp + CH3CHCH2", "what": "Protolysis in the gas: the CH3C(O)O of CH3C(O)OH takes the place of CH2CHCH2 on Ni, and that leaves with its H.", "abbreviations": {"Cp": "cyclopentadienyl, C5H5", "CH2CHCH2": "allyl", "CH3C(O)O": "acetate"}, "about": "One reaction of two uncharged molecules in the gas. The first is a precursor for atomic layer or chemical vapour deposition, a fragment of one or the product of its earlier exchanges, and the other a co-reactant, etchant, by-product or radical that it may meet. Such reactions run where doses overlap, and are only analogues of those on a surface. The reaction was listed by rule, so the same pair may react faster in another way, and its molecules may never have been made. Each is taken as a monomer, though some, such as BH3 and many of Al's, dimerise. Formulas show which atoms are joined, and no multiple bonds.", "method": {"program": "PySCF 2.15.1, in Gaussian basis sets with density fitting. Elements beyond Kr have scalar-relativistic core potentials, and lighter ones no relativity.", "search": "The learned potential OrbMol-v2 searched each molecule's shapes, conformers and spins. It sought the path from random guesses with the bonds half made, and by drawing the free molecules together, and followed each saddle down on both sides. Isomers of one complex are taken to interconvert freely.", "structures": "The lowest few forms of each molecule and the lowest path's saddles were relaxed in ωB97X-D3(BJ), in def2-TZVP with def2-SVP on C and H. So were that path's intermediates, and the reactants' complex and the deepest one where the potential binds them by over 34 kJ/mol, in one whole spin. That functional also gave the harmonic vibrations (by finite differences), the dipoles, the Mayer bond orders and the Hirshfeld charges, whose free atoms are spherical, spin-restricted Hartree–Fock ones.", "energies": "Single points on those structures in def2-TZVPD, with no counterpoise correction. ωB97M-V is the main method, and each molecule has the spin that is lowest in it. Open shells are unrestricted, and so is a singlet saddle, pair's complex or molecule with a partly filled d shell, where ωB97X-D3(BJ) finds that lower. Those states were tested for stability only in that functional, from which the others start. The d⁰ molecules of Cr, Ru and Os were tested too, unless a doubt says otherwise, but are taken as open shells only where all four functionals prefer that by 8 kJ/mol or more, since exact exchange favours it. Other singlet molecules are restricted and untested. r²SCAN has no exact exchange, and usually puts barriers too low. Spin–orbit coupling is left out, but for the levels of free O, OH and halogen atoms, which are from separate first-order PBE0 runs in our DFT code.", "thermal_terms": "Ideal gases at 1 bar, of rigid rotors with unscaled harmonic vibrations, each in one conformer. The entropy of modes under about 100 cm⁻¹ is damped by Grimme's formula. All the methods share these terms.", "rates": "Transition-state theory from the free reactants over each saddle, with Eckart's tunnelling. That is in series with their meeting, as hard spheres 5 Å across, and with the products' parting, by detailed balance with such a meeting (or for a single product, with its falling apart at kT/h). They're forward rates, in the limit of high pressure, with any complex in a steady state. An error of 10 kJ/mol changes one eightfold at 300 °C. The shared entropies' error can be tenfold too, and isn't in the spread."}, "known_errors": ["Against measurements on small molecules, ωB97M-V missed three of our five marks. Its reaction enthalpies are off by 7 kJ/mol on average (8%) in 27 cases with no transition metal, which passed, and by 20 (24%) in 14 with one, which missed. Its 16 rates of abstraction are off threefold on average, which passed. Its 12 other rates are off twentyfold, and their changes between like cases by 106%, which missed. The worst are its only two of transition metals: Ti(NMe2)4 with NH3 is ten million times too slow, for no known reason, and Fe(CO)4 with H2, which changes spin, 20,000 times too fast. Its 20 activation energies are off by 7 kJ/mol (42%), which missed. In that order CCSD(T), which lacks that Ti case, is off by 6%, 16%, elevenfold, eightfold and 21%. Four more cases have no calculated rate. Nearly all the rates are of silanes and germanes, and none is of Mo, W, Ru, Rh or Ir, nor of an exchange between centres, a silylation, an addition to an oxo or a transfer of O.", "In 47 random cases with a rate, most of them small, a separate search from other random starts gave one over ten times higher in 1 (2%), by 300,000 times, and over ten times lower in 2.", "DFT refines only the potential's lowest saddle for a stage, unless that fails. "], "molecules": {"Ni(CH2CHCH2)Cp": {"spin": "singlet", "reacting_bonds": ["Ni–C 1.94 Å, order 0.55; summed over that group's 3 donor atoms, 1.96"], "charges_e": ["Ni +0.10"], "dipole_D": 0.98, "symmetry_number": 1}, "CH3C(O)OH": {"spin": "singlet", "reacting_bonds": ["H–O 0.97 Å, order 0.95"], "dipole_D": 1.77, "symmetry_number": 1}, "Ni(CH3C(O)O)Cp": {"spin": "triplet", "other_spins_over_it_kJ_mol": {"singlet, as one determinant that mixes spins (⟨S²⟩ is 0.68 in ωB97M-V), so the pure spin's gap can be twice this": {"ωB97M-V": 27.5, "PW6B95-D3(BJ)": 23.4, "PBE0-D3(BJ)": 26.0, "r²SCAN-D4": 12.8}}, "reacting_bonds": ["Ni–O 2.04 Å, order 0.50; summed over that group's 2 donor atoms, 0.99"], "charges_e": ["Ni +0.32"], "dipole_D": 0.4, "symmetry_number": 1}, "CH3CHCH2": {"spin": "singlet", "reacting_bonds": ["H–C 1.10 Å, order 0.96"], "dipole_D": 0.39, "symmetry_number": 1}}, "reaction_enthalpy_at_298_K_kJ_mol": {"ωB97M-V": -54.6, "PW6B95-D3(BJ)": -55.0, "PBE0-D3(BJ)": -47.5, "r²SCAN-D4": -8.5, "range": "46.5 kJ/mol, 112% of their mean size", "signs": "agree"}, "of_which_zero_point_kJ_mol": -5.7, "reaction_entropy_at_298_K_J_mol_K": 38.6, "ωB97M-V_reaction_free_energy_at_1_bar_kJ_mol": {"100 °C": -68.5, "200 °C": -71.6, "300 °C": -74.4, "400 °C": -77.2}, "paths": [{"whole_spin": "singlet", "tries": 176, "path": "The lowest found. A lower one may exist.", "stages": [{"saddle_between": "the reactants' complex and the products' complex, by descents on the potential, whose saddle is like this one", "imaginary_mode_cm-1": "1490i", "enthalpy_over_the_free_reactants_at_298_K_kJ_mol": {"ωB97M-V": 70.4, "PW6B95-D3(BJ)": 69.5, "PBE0-D3(BJ)": 57.8, "r²SCAN-D4": 70.1, "range": "12.6 kJ/mol, 19% of their mean size", "signs": "agree"}, "of_which_zero_point_kJ_mol": -13.4, "entropy_at_298_K_J_mol_K": -164.2, "parting": ["Ni–C 2.04 Å, order 0.67; summed over that group's 3 donor atoms, 0.86", "H–O 1.22 Å, order 0.44"], "forming": ["Ni–O 1.97 Å, order 0.41; summed over that group's 2 donor atoms, 0.44", "H–C 1.44 Å, order 0.50"], "charge_on_the_first_reactants_atoms_e": 0.06, "spin_on_them": 0.02, "structure_Å": "Ni 0.00 0.00 0.00; C -1.36 -1.47 0.42; H -0.74 -2.37 0.47; H -2.07 -1.46 -0.41; C -1.83 -0.97 1.66; H -2.72 -0.33 1.60; C -1.20 -1.04 2.90; H -0.38 -1.75 3.04; H -1.81 -0.83 3.79; C 1.94 -0.99 0.10; H 2.17 -1.77 0.82; C 1.29 -1.19 -1.17; H 0.99 -2.15 -1.58; C 1.19 0.06 -1.83; H 0.76 0.24 -2.82; C 1.66 1.04 -0.93; H 1.66 2.12 -1.10; C 2.17 0.39 0.25; H 2.59 0.88 1.12; C -0.83 3.58 2.03; H 0.02 3.99 2.60; H -0.94 4.10 1.07; H -1.74 3.74 2.63; C -0.63 2.10 1.82; O -0.89 1.61 0.69; O -0.24 1.43 2.84; H -0.60 0.26 2.79"}], "lowest_complexes_found": [{"what": "the products' complex", "enthalpy_over_the_free_reactants_at_298_K_kJ_mol": {"ωB97M-V": -50.1, "PW6B95-D3(BJ)": -44.8, "PBE0-D3(BJ)": -44.3, "r²SCAN-D4": -55.1, "range": "10.8 kJ/mol, 22% of their mean size", "signs": "agree"}, "entropy_at_298_K_J_mol_K": -168.9, "parting": ["Ni–C 2.03 Å, order 0.63; summed over that group's 3 donor atoms, 1.20", "H–O 2.60 Å, order 0.00"], "forming": ["Ni–O 1.86 Å, order 0.62; summed over that group's 2 donor atoms, 0.68", "H–C 1.10 Å, order 0.95"], "charge_on_the_first_reactants_atoms_e": 0.33}]}, {"whole_spin": "triplet", "tries": 176, "path": "The lowest found. A lower one may exist.", "stages": [{"saddle_between": "the reactants' complex and the products' complex, by descents on the potential, whose saddle is like this one", "imaginary_mode_cm-1": "1313i", "enthalpy_over_the_free_reactants_at_298_K_kJ_mol": {"ωB97M-V": 28.9, "PW6B95-D3(BJ)": 32.4, "PBE0-D3(BJ)": 21.9, "r²SCAN-D4": 37.5, "range": "15.6 kJ/mol, 52% of their mean size", "signs": "agree"}, "of_which_zero_point_kJ_mol": -12.4, "entropy_at_298_K_J_mol_K": -151.7, "parting": ["Ni–C 2.12 Å, order 0.37; summed over that group's 3 donor atoms, 1.19", "H–O 1.21 Å, order 0.49"], "forming": ["Ni–O 2.06 Å, order 0.40; summed over that group's 2 donor atoms, 0.42", "H–C 1.49 Å, order 0.43"], "charge_on_the_first_reactants_atoms_e": 0.09, "spin_on_them": 1.93, "structure_Å": "Ni 0.00 0.00 0.00; C -2.34 0.03 0.07; H -2.43 -1.06 0.13; H -2.89 0.55 -0.72; C -1.69 0.74 1.04; H -1.70 1.83 0.96; C -0.85 0.14 2.10; H -1.36 -0.69 2.61; H -0.47 0.87 2.82; C 1.98 -0.04 -1.02; H 2.57 -0.96 -1.06; C 0.98 0.36 -1.96; H 0.70 -0.19 -2.86; C 0.44 1.59 -1.51; H -0.36 2.15 -2.00; C 1.07 1.94 -0.29; H 0.87 2.83 0.31; C 2.03 0.93 0.01; H 2.67 0.90 0.89; C 0.96 -3.99 1.04; H 0.56 -4.46 1.95; H 0.59 -4.50 0.15; H 2.06 -4.07 1.10; C 0.58 -2.53 1.02; O -0.06 -2.06 0.05; O 0.94 -1.82 2.02; H 0.28 -0.81 1.93"}]}], "rates": {"whole_spin": "triplet", "°C": [100, 200, 300, 400], "log10_rate_constant_cm3_per_molecule_and_s": {"ωB97M-V": [-17.9, -17.2, -16.6, -16.1], "PW6B95-D3(BJ)": [-18.4, -17.5, -16.9, -16.4], "PBE0-D3(BJ)": [-17.0, -16.4, -15.9, -15.6], "r²SCAN-D4": [-19.1, -18.1, -17.3, -16.8], "range": [2.1, 1.7, 1.4, 1.2]}, "ωB97M-V_log10_chance_per_collision": [-8.5, -7.7, -7.2, -6.8], "ωB97M-V_limited_at_300_°C_by": "a saddle", "ωB97M-V_tunnelling_factor_at_the_highest_saddle": [3.1, 2.0, 1.6, 1.4]}, "doubts": ["Some of these results are doubtful; see the notes after them."], "notes_on_the_results": {"doubts": ["The singlet saddle mixes spins (⟨S²⟩ is 0.51 in ωB97M-V, for 0), so one determinant describes it poorly, and nothing was projected out.", "On the potential the singlet saddle's descent towards the reactants stops in a strained form, about 40 kJ/mol over them. The way between the two wasn't sought, so the barrier may be higher.", "The rate is the triplet path's, which the reactants in their lowest spins can reach only by a change of spin. That crossing wasn't calculated, and can make it far slower.", "The singlet path, which the reactants enter with no crossing, gives a log10 rate constant of -21.0 at 300 °C in ωB97M-V, which is what would remain if they never crossed on the way in."]}, "run_times": ["search over shapes, conformers and spins, with the learned potential OrbMol-v2, 4 runs (8 to 19 atoms): 22 to 191 s each on 4 vCPUs (AMD EPYC).", "ωB97X-D3(BJ) relaxations and vibrations, and single points in four functionals, in PySCF, 2 runs (18 to 19 atoms): 1,217 to 3,550 s each on 8 vCPUs (AMD EPYC, Intel Xeon).", "ωB97X-D3(BJ) relaxations and vibrations, and single points in four functionals, in PySCF, 2 runs (8 to 9 atoms): 117 to 142 s each on 4 vCPUs (AMD EPYC).", "search for a reaction's path, with the learned potential OrbMol-v2, 4 runs (27 atoms): 1,139 to 1,491 s each on 16 vCPUs (AMD EPYC).", "ωB97X-D3(BJ) saddle search and vibrations, and single points in four functionals, in PySCF, 2 runs (27 atoms): 4,259 to 5,591 s each on 16 vCPUs (AMD EPYC, Intel Xeon).", "ωB97X-D3(BJ) relaxation of a complex, its vibrations, and single points in four functionals, in PySCF (27 atoms): 3,604 s on 16 vCPUs (AMD EPYC)."]}